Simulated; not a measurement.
{"material": "R-3 BaSnF₆(01-12) on R-3m Ba₂NF(10-11)", "family": "junctions of semiconductors and insulators", "design": {"substrate": "Ba2NF", "film": "BaSnF6", "fit": 1}, "method": "One abrupt interface between two stoichiometric slabs in vacuum, at 0 K, with the film strained to the substrate. Indices are on the axes of each space group's standard setting. Each crystal was relaxed beforehand in r²SCAN+rVV10 in VASP. The learned potential PET-MAD ranked its faces and endings, and with D3 chose the arrangement, and but for magnetic metals and some other magnets set the film's thinning and inner displacements and each slab's far face, which DFT holds as they are. r²SCAN+rVV10 in our DFT code (PAW, 480 eV, dipole correction) relaxed up to 6 Å on each side of the interface, and the same atoms of each slab alone, for up to three pairs of endings. The values are those of the pair with the highest work of separation less the cost of its two cuts, which is the potential's less what the bare slabs gain in DFT. Band edges are those of the unstrained bulk crystals in HSE06, plus any spin–orbit shift from r²SCAN in VASP, lined up by the atoms' potentials in each slab's middle, and followed to the interface along any field there.", "check_against_measurements": {"summary": "The valence offsets were compared with published measurements on 103 pairs, whatever face was measured, and the conduction offsets on 40, many of them derived from measured gaps. They were 0.91 and 0.93 eV off (root mean square). Half of the valence offsets were within 0.38 eV, but 19 missed by over 1 eV, and the worst by 3.9 eV. Sorted afterwards, those with a face that is said to be made neutral by a partly filled plane, or with a warning of a field, did no better than predicting no change, and those with a gap of over 6 eV were about 1.2 eV off. The work and the dipole are unchecked. About a fifth of the library was added after this comparison: most of its magnets, ordered alloys and semimetals, every crystal of over 24 atoms, and those with Pr, Nd or a noble gas.", "properties": {"valence offset": {"bar": "missed, with a mean error in a change of 0.92 eV, against a bar of 0.35 and 1.76 for predicting no change", "least_change_taken_as_resolved": "0.95 eV"}, "conduction offset": {"bar": "missed, with a mean error in a change of 0.70 eV, against a bar of 0.35 and 1.42 for predicting no change", "least_change_taken_as_resolved": "0.95 eV"}}}, "known_limit": "Our DFT code often warns that a k-mesh, which is shifted off Γ, lacks the crystal's symmetry. For 107 bulk crystals with that warning, the HSE06 gaps were within 0.1 eV of VASP's. Its effect on the slabs is untested.", "warnings": ["Nothing tests how far the two crystals would react in time, or whether this interface could be grown. Other faces, endings or oxygen contents can give very different values."], "caution": "Some of these results are doubtful; see the notes after them.", "substrate": {"formula": "Ba2NF", "space_group": "R-3m", "lattice_lengths_A": [3.977, 3.977, 19.709], "face": "(10-11)", "cells_in_the_ending": 2, "outer_planes_before_relaxing": "F, Ba₂ at 0.8 Å, N₂ at 1.7 Å, Ba₂ at 2.6 Å", "on_the_relaxed_bare_face": "each element's outermost atom lies at a depth of 0.0 Å for F, 0.4 Å for Ba and 1.4 Å for N", "hse06_gap_eV": 1.84, "r2scan_rvv10_gap_without_spin_orbit_coupling_eV": 1.1, "spin_orbit_coupling_included": true, "bare_ionisation_energy_eV": 2.62, "bare_electron_affinity_eV": 0.78}, "film": {"formula": "BaSnF6", "space_group": "R-3", "lattice_lengths_A": [7.32, 7.32, 7.318], "face": "(01-12)", "cells_in_the_ending": 1, "outer_planes_before_relaxing": "F, F at 0.9 Å, F at 1.3 Å, BaSn at 1.8 Å", "on_the_relaxed_bare_face": "each element's outermost atom lies at a depth of 0.0 Å for F, 1.7 Å for Sn and 2.0 Å for Ba", "note": "The lattice lengths are the unstrained crystal's, and the bare levels the strained film's.", "hse06_gap_eV": 7.75, "r2scan_rvv10_gap_without_spin_orbit_coupling_eV": 6.27, "spin_orbit_coupling_included": true, "bare_ionisation_energy_eV": 11.02, "bare_electron_affinity_eV": 3.27}, "fit": "3 cells of BaSnF₆(01-12) on 4 of Ba₂NF(10-11), with [2-201] along [2-31-1], in 106.1 Å² and 256 atoms; the film is strained by +4.1% and −4.9% in the plane and +1.3% along its normal", "values": {"valence_offset_eV": -6.98, "conduction_offset_eV": -1.06, "work_of_separation_J_per_m2": 0.65, "shortest_distance_across_A": 2.51, "interface_dipole_eV": 1.43, "alignment": "staggered (type II), with the lower conduction edge in BaSnF₆ and the higher valence edge in Ba₂NF"}, "standard_errors": {"valence_offset_eV": 0.2, "conduction_offset_eV": 0.2, "interface_dipole_eV": 0.2}, "definitions": {"valence_offset_eV": "The film's valence edge less the substrate's.", "conduction_offset_eV": "The film's conduction edge less the substrate's.", "work_of_separation_J_per_m2": "The energy to part the interface into two relaxed slabs, with the film still strained.", "shortest_distance_across_A": "The shortest distance between an atom of the substrate and one of the film.", "interface_dipole_eV": "How far joining raises the film's levels against the substrate's, from where a common vacuum level puts them.", "standard_errors": "Rough allowances for tied endings, a field in a slab, charge in r²SCAN's bands or a semimetal's gap on the k-mesh. They aren't statistical, and leave out the method's own error."}, "search": ["the learned potential PET-MAD, with D3's dispersion, relaxed 32 placings, and has a work of separation of 0.99 J/m² for this one", "Ba₂NF(10-11) is made neutral by a partly filled outer plane, and ends, before relaxing and in 2 cells of its face, in F, Ba₂ at 0.8 Å, N₂ at 1.7 Å, Ba₂ at 2.6 Å", "BaSnF₆ ends, before relaxing and in one cell of its face, in F, F at 0.9 Å, F at 1.3 Å, BaSn at 1.8 Å"], "other_endings": [], "bonding": "shortest distance across 2.51 Å (Ba–F, the film's atom first); contacts within 1.17 times their covalent radii and 0.7 Å of both atoms' shortest: Ba–F 2.8 per nm² at 2.51–2.88 Å, F–Ba 9.4 per nm² at 2.74–3.15 Å", "structure": {"cell_A": [[-5.965, -6.669, 0.0], [9.942, -6.669, 0.0], [0.0, 0.0, 57.6]], "symbols": "F Ba Ba N N Ba Ba F F Ba Ba N N Ba Ba F F Ba Ba N N Ba Ba F F Ba Ba N N Ba Ba F F Ba Ba N N Ba Ba F F Ba Ba N N Ba Ba F F Ba Ba N N Ba Ba F F Ba Ba N N Ba Ba F F Ba Ba N N Ba Ba F F Ba Ba N N Ba Ba F F Ba Ba N N Ba Ba F F Ba Ba N N Ba Ba F F Ba Ba N N Ba Ba F F Ba Ba N N Ba Ba F F F F Ba Sn F F F F F F Ba Sn F F F F F F Ba Sn F F F F F F Ba Sn F F F F F F Ba Sn F F F F F F Ba Sn F F F F F F Ba Sn F F F F F F Ba Sn F F F F F F Ba Sn F F F F F F Ba Sn F F F F F F Ba Sn F F F F F F Ba Sn F F F F F F Ba Sn F F F F F F Ba Sn F F F F F F Ba Sn F F F F F F Ba Sn F F F F F F Ba Sn F F F F F F Ba Sn F F F", "substrate_atoms": 112, "positions_from_the_learned_potential_A": [[7.97, -6.8, 6.9], [3.89, -11.68, 7.3], [-1.88, -5.05, 7.27], [5.96, -10.33, 8.38], [-0.02, -3.72, 8.26], [7.93, -8.54, 8.86], [4.0, -8.57, 9.07], [4.0, -13.18, 9.67], [-2.0, -6.55, 9.65], [-3.96, -4.63, 10.69], [-0.03, -4.61, 10.73], [-1.96, -2.91, 11.68], [3.97, -9.57, 11.5], [-0.0, -1.29, 12.44], [5.97, -7.96, 12.44], [-3.98, -6.0, 13.26], [-0.0, -6.0, 13.26], [-1.99, -4.05, 14.08], [3.98, -10.72, 14.08], [-0.0, -2.37, 14.96], [5.97, -9.04, 14.96], [3.98, -7.36, 15.83], [7.95, -7.36, 15.83], [-1.99, -5.41, 16.65], [3.98, -12.08, 16.65], [0.0, -3.46, 17.48], [5.97, -10.12, 17.48], [3.98, -8.45, 18.35], [7.95, -8.45, 18.35], [5.97, -6.77, 19.22], [-0.0, -0.1, 19.22], [-0.0, -4.82, 20.04], [-3.98, -4.82, 20.04], [3.98, -9.53, 20.87], [-1.99, -2.86, 20.87], [5.97, -7.85, 21.74], [-0.0, -1.19, 21.74], [-0.0, -6.18, 22.61], [-3.98, -6.18, 22.61], [3.98, -10.89, 23.44], [-1.99, -4.22, 23.44], [5.97, -8.94, 24.26], [0.0, -2.27, 24.26], [7.96, -7.33, 25.01], [3.95, -7.32, 25.05], [3.98, -12.31, 25.98], [-2.0, -5.63, 25.92], [5.97, -10.38, 27.02], [0.01, -3.69, 27.01], [7.92, -8.35, 27.72], [4.0, -8.31, 27.69], [2.05, -6.56, 28.43], [5.97, -6.65, 28.1], [-3.93, -5.2, 29.34], [-0.05, -5.14, 29.4], [4.0, -11.03, 30.96], [0.01, -6.8, 6.9], [1.9, -5.02, 7.3], [6.07, -5.05, 7.27], [3.97, -3.66, 8.38], [1.97, -10.39, 8.26], [-0.02, -8.54, 8.86], [2.01, -1.9, 9.07], [2.01, -6.52, 9.67], [5.95, -6.55, 9.65], [4.0, -4.63, 10.69], [1.96, -11.28, 10.73], [0.03, -9.58, 11.68], [1.98, -2.9, 11.5], [1.99, -7.96, 12.44], [-1.99, -7.96, 12.44], [3.98, -6.0, 13.26], [7.95, -6.0, 13.26], [5.97, -4.05, 14.08], [1.99, -4.05, 14.08], [1.99, -9.04, 14.96], [-1.99, -9.04, 14.96], [-3.98, -7.36, 15.83], [-0.0, -7.36, 15.83], [5.97, -5.41, 16.65], [1.99, -5.41, 16.65], [1.99, -10.12, 17.48], [3.98, -3.46, 17.48], [1.99, -1.78, 18.35], [-0.0, -8.45, 18.35], [-1.99, -6.77, 19.22], [1.99, -6.77, 19.22], [1.99, -11.49, 20.04], [3.98, -4.82, 20.04], [1.99, -2.86, 20.87], [0.0, -9.53, 20.87], [-1.99, -7.85, 21.74], [1.99, -7.85, 21.74], [7.95, -6.18, 22.61], [3.98, -6.18, 22.61], [1.99, -4.22, 23.44], [5.97, -4.22, 23.44], [-1.99, -8.94, 24.26], [1.99, -8.94, 24.26], [0.05, -7.29, 25.03], [-3.98, -7.33, 24.97], [1.94, -5.63, 26.0], [5.99, -5.57, 25.94], [4.03, -3.66, 27.02], [2.0, -10.37, 27.09], [-0.03, -8.32, 27.91], [1.97, -1.72, 27.85], [4.0, -13.28, 28.29], [-1.99, -6.62, 28.13], [3.95, -5.11, 29.33], [2.03, -11.98, 29.43], [1.91, -3.44, 30.16], [4.08, -10.92, 50.7], [8.71, -6.53, 49.64], [4.57, -8.2, 49.47], [7.13, -8.58, 48.73], [4.11, -11.89, 49.04], [-0.09, -1.96, 48.29], [5.22, -10.49, 48.07], [-1.87, -3.97, 47.44], [4.06, -12.7, 47.19], [5.44, -8.23, 46.46], [8.14, -8.06, 46.17], [1.02, -1.4, 45.72], [-1.98, -4.72, 45.58], [6.47, -10.22, 45.06], [-0.76, -3.45, 44.72], [4.71, -12.33, 44.23], [6.46, -7.7, 43.77], [-0.67, -1.02, 43.28], [4.69, -9.78, 42.93], [-2.45, -3.07, 42.39], [-5.43, -6.4, 42.39], [0.35, -3.03, 41.86], [-4.24, -5.12, 41.5], [7.19, -7.33, 41.02], [0.33, -0.48, 40.56], [5.8, -9.36, 40.07], [-1.44, -2.55, 39.72], [1.36, -2.51, 39.18], [7.0, -8.07, 39.18], [-3.13, -4.7, 38.64], [8.19, -6.78, 38.29], [3.71, -9.0, 37.81], [6.8, -8.82, 37.35], [-0.34, -2.19, 36.75], [5.06, -10.92, 36.43], [-2.1, -4.2, 35.99], [0.89, -0.86, 36.0], [9.3, -6.44, 35.43], [4.8, -8.49, 35.08], [7.58, -8.74, 34.12], [0.72, -1.63, 34.14], [-3.48, -4.17, 32.8], [-0.79, -3.46, 32.28], [4.26, -12.57, 32.94], [7.4, -9.19, 32.2], [5.6, -8.42, 31.96], [8.4, -7.57, 31.6], [-2.54, -3.06, 30.26], [1.43, -2.03, 50.7], [0.09, -4.31, 49.64], [-4.05, -5.97, 49.47], [-1.49, -6.36, 48.73], [1.46, -2.99, 49.04], [1.23, -6.41, 48.29], [-3.39, -8.27, 48.07], [-0.54, -8.42, 47.44], [1.41, -3.8, 47.19], [-3.18, -6.01, 46.46], [-0.48, -5.84, 46.17], [2.35, -5.85, 45.72], [-0.66, -9.16, 45.58], [-2.15, -8.0, 45.06], [0.57, -7.89, 44.72], [2.06, -3.44, 44.23], [-2.15, -5.48, 43.77], [0.66, -5.47, 43.28], [-3.92, -7.55, 42.93], [-1.13, -7.51, 42.39], [1.86, -4.18, 42.39], [1.67, -7.48, 41.86], [3.06, -2.89, 41.5], [-1.42, -5.11, 41.02], [1.66, -4.92, 40.56], [-2.82, -7.13, 40.07], [-0.11, -7.0, 39.72], [2.68, -6.96, 39.18], [-1.62, -5.85, 39.18], [-1.8, -9.14, 38.64], [-0.42, -4.56, 38.29], [-4.9, -6.77, 37.81], [-1.82, -6.59, 37.35], [0.98, -6.59, 36.72], [2.41, -2.01, 36.44], [-0.74, -8.61, 36.08], [2.24, -5.28, 35.98], [0.7, -4.21, 35.32], [-3.89, -6.24, 35.06], [-1.19, -6.1, 34.08], [2.14, -6.07, 34.13], [-2.66, -8.07, 32.83], [0.17, -8.3, 33.43], [1.79, -3.62, 32.83], [-1.0, -7.1, 32.39], [-2.07, -5.88, 31.29], [0.65, -6.03, 31.9], [-0.58, -8.14, 30.76], [2.75, -6.48, 50.7], [1.42, -8.76, 49.64], [3.24, -3.75, 49.47], [5.8, -4.13, 48.73], [2.79, -7.44, 49.04], [2.56, -10.86, 48.29], [3.9, -6.04, 48.07], [6.75, -6.19, 47.44], [2.74, -8.25, 47.19], [4.12, -3.78, 46.46], [0.85, -10.29, 46.17], [3.67, -10.29, 45.72], [6.63, -6.94, 45.58], [5.15, -5.78, 45.06], [7.86, -5.67, 44.72], [3.38, -7.88, 44.23], [-0.83, -9.93, 43.77], [1.99, -9.91, 43.28], [3.37, -5.33, 42.93], [6.16, -5.29, 42.39], [3.18, -8.63, 42.39], [3.0, -11.92, 41.86], [4.38, -7.34, 41.5], [-0.1, -9.55, 41.02], [2.98, -9.37, 40.56], [4.47, -4.91, 40.07], [1.21, -11.45, 39.72], [4.01, -11.41, 39.18], [-0.3, -10.29, 39.18], [5.49, -6.92, 38.64], [0.9, -9.01, 38.29], [2.39, -4.55, 37.81], [5.47, -4.37, 37.35], [2.31, -11.04, 36.73], [3.73, -6.45, 36.47], [6.51, -6.44, 36.05], [3.56, -9.73, 36.0], [2.08, -8.61, 35.35], [3.41, -3.96, 35.06], [0.15, -10.69, 34.61], [3.43, -10.47, 34.12], [4.83, -6.19, 33.59], [7.53, -5.89, 33.43], [3.03, -8.19, 32.81], [6.01, -4.79, 32.81], [4.38, -3.9, 32.13], [1.33, -10.24, 31.92], [5.93, -5.77, 31.1]], "relaxed_positions_A": [[7.97, -6.8, 6.9], [3.89, -11.68, 7.3], [-1.88, -5.05, 7.27], [5.96, -10.33, 8.38], [-0.02, -3.72, 8.26], [7.93, -8.54, 8.86], [4.0, -8.57, 9.07], [4.0, -13.18, 9.67], [-2.0, -6.55, 9.65], [-3.96, -4.63, 10.69], [-0.03, -4.61, 10.73], [-1.96, -2.91, 11.68], [3.97, -9.57, 11.5], [0.0, -1.29, 12.44], [5.97, -7.96, 12.44], [-3.98, -6.0, 13.26], [0.0, -6.0, 13.26], [-1.99, -4.05, 14.08], [3.98, -10.72, 14.08], [0.0, -2.37, 14.96], [5.97, -9.04, 14.96], [3.98, -7.36, 15.83], [7.95, -7.36, 15.83], [-1.99, -5.41, 16.65], [3.98, -12.08, 16.65], [0.0, -3.46, 17.48], [5.97, -10.12, 17.48], [3.98, -8.45, 18.35], [7.95, -8.45, 18.35], [5.97, -6.77, 19.22], [0.0, -0.1, 19.22], [0.0, -4.82, 20.04], [-3.98, -4.82, 20.04], [3.98, -9.53, 20.87], [-1.99, -2.86, 20.87], [5.97, -7.85, 21.74], [0.0, -1.19, 21.74], [0.0, -6.18, 22.61], [-3.98, -6.18, 22.61], [3.98, -10.89, 23.44], [-1.99, -4.22, 23.44], [5.97, -8.94, 24.26], [0.0, -2.27, 24.26], [7.97, -7.32, 25.11], [3.95, -7.31, 25.13], [3.99, -12.27, 25.96], [-2.0, -5.56, 25.89], [5.97, -10.29, 26.97], [-0.0, -3.66, 27.03], [7.93, -8.3, 27.75], [4.01, -8.28, 27.63], [2.05, -6.49, 28.39], [5.98, -6.53, 28.16], [-3.91, -5.09, 29.27], [-0.04, -5.18, 29.36], [3.97, -10.66, 31.16], [0.01, -6.8, 6.9], [1.9, -5.02, 7.3], [6.07, -5.05, 7.27], [3.97, -3.66, 8.38], [1.97, -10.39, 8.26], [-0.02, -8.54, 8.86], [2.01, -1.9, 9.07], [2.01, -6.52, 9.67], [5.95, -6.55, 9.65], [4.0, -4.63, 10.69], [1.96, -11.28, 10.73], [0.03, -9.58, 11.68], [1.98, -2.9, 11.5], [1.99, -7.96, 12.44], [-1.99, -7.96, 12.44], [3.98, -6.0, 13.26], [7.95, -6.0, 13.26], [5.97, -4.05, 14.08], [1.99, -4.05, 14.08], [1.99, -9.04, 14.96], [-1.99, -9.04, 14.96], [-3.98, -7.36, 15.83], [0.0, -7.36, 15.83], [5.97, -5.41, 16.65], [1.99, -5.41, 16.65], [1.99, -10.12, 17.48], [3.98, -3.46, 17.48], [1.99, -1.78, 18.35], [0.0, -8.45, 18.35], [-1.99, -6.77, 19.22], [1.99, -6.77, 19.22], [1.99, -11.49, 20.04], [3.98, -4.82, 20.04], [1.99, -2.86, 20.87], [0.0, -9.53, 20.87], [-1.99, -7.85, 21.74], [1.99, -7.85, 21.74], [7.95, -6.18, 22.61], [3.98, -6.18, 22.61], [1.99, -4.22, 23.44], [5.97, -4.22, 23.44], [-1.99, -8.94, 24.26], [1.99, -8.94, 24.26], [0.04, -7.32, 25.17], [-4.0, -7.32, 25.06], [1.97, -5.55, 25.97], [6.01, -5.52, 25.91], [3.99, -3.59, 27.01], [1.98, -10.3, 27.08], [-0.03, -8.29, 27.75], [1.98, -1.67, 27.85], [3.98, -13.14, 28.38], [-2.06, -6.51, 28.18], [4.0, -5.05, 29.28], [2.02, -11.82, 29.36], [1.88, -3.41, 30.19], [4.09, -10.94, 50.63], [8.72, -6.55, 49.57], [4.58, -8.21, 49.41], [7.14, -8.6, 48.66], [4.13, -11.9, 48.97], [-0.08, -1.98, 48.22], [5.24, -10.51, 48.0], [-1.86, -3.99, 47.37], [4.08, -12.71, 47.13], [5.45, -8.25, 46.39], [8.15, -8.08, 46.1], [1.03, -1.42, 45.65], [-1.97, -4.73, 45.51], [6.48, -10.24, 44.99], [-0.74, -3.47, 44.65], [4.72, -12.35, 44.16], [6.48, -7.72, 43.7], [-0.65, -1.04, 43.21], [4.71, -9.79, 42.87], [-2.44, -3.09, 42.33], [-5.42, -6.42, 42.33], [0.36, -3.05, 41.79], [-4.22, -5.13, 41.44], [7.21, -7.35, 40.95], [0.35, -0.5, 40.49], [5.81, -9.37, 40.0], [-1.43, -2.57, 39.66], [1.37, -2.53, 39.12], [7.01, -8.09, 39.12], [-3.12, -4.71, 38.58], [8.2, -6.8, 38.23], [3.73, -9.01, 37.74], [6.81, -8.83, 37.28], [-0.32, -2.21, 36.75], [5.06, -10.93, 36.45], [-2.1, -4.22, 35.79], [0.89, -0.88, 35.92], [9.31, -6.43, 35.38], [4.8, -8.53, 35.05], [7.6, -8.61, 34.27], [0.71, -1.65, 34.09], [-3.49, -4.05, 33.15], [-0.86, -3.57, 32.65], [4.34, -12.55, 32.78], [7.44, -9.17, 32.35], [5.69, -8.34, 32.11], [8.58, -7.66, 31.75], [-2.48, -3.08, 30.45], [1.44, -2.05, 50.63], [0.1, -4.33, 49.57], [-4.03, -5.99, 49.41], [-1.48, -6.37, 48.66], [1.48, -3.01, 48.97], [1.25, -6.43, 48.22], [-3.38, -8.28, 48.0], [-0.53, -8.43, 47.37], [1.42, -3.82, 47.13], [-3.16, -6.02, 46.39], [-0.47, -5.86, 46.1], [2.36, -5.86, 45.65], [-0.64, -9.18, 45.51], [-2.13, -8.02, 44.99], [0.58, -7.91, 44.65], [2.07, -3.45, 44.16], [-2.14, -5.5, 43.7], [0.67, -5.48, 43.21], [-3.91, -7.57, 42.87], [-1.11, -7.53, 42.33], [1.87, -4.2, 42.33], [1.69, -7.49, 41.79], [3.07, -2.91, 41.44], [-1.41, -5.12, 40.95], [1.67, -4.94, 40.49], [-2.81, -7.15, 40.0], [-0.1, -7.02, 39.66], [2.7, -6.98, 39.12], [-1.61, -5.86, 39.12], [-1.79, -9.16, 38.58], [-0.41, -4.58, 38.23], [-4.89, -6.79, 37.74], [-1.81, -6.61, 37.28], [1.02, -6.63, 36.74], [2.41, -2.01, 36.44], [-0.73, -8.61, 35.92], [2.25, -5.33, 35.9], [0.69, -4.26, 35.31], [-3.89, -6.25, 35.02], [-1.19, -6.25, 34.2], [2.17, -6.13, 34.08], [-2.67, -8.13, 32.93], [0.15, -8.32, 33.36], [1.77, -3.64, 32.73], [-1.07, -7.1, 32.39], [-2.28, -5.84, 31.48], [0.52, -5.94, 31.95], [-0.64, -8.05, 30.73], [2.76, -6.49, 50.63], [1.43, -8.77, 49.57], [3.26, -3.77, 49.41], [5.82, -4.15, 48.66], [2.8, -7.46, 48.97], [2.57, -10.87, 48.22], [3.91, -6.06, 48.0], [6.76, -6.21, 47.37], [2.75, -8.27, 47.13], [4.13, -3.8, 46.39], [0.86, -10.3, 46.1], [3.68, -10.31, 45.65], [6.65, -6.96, 45.51], [5.16, -5.79, 44.99], [7.87, -5.69, 44.65], [3.39, -7.9, 44.16], [-0.81, -9.94, 43.7], [2.0, -9.93, 43.21], [3.38, -5.35, 42.87], [6.18, -5.31, 42.33], [3.2, -8.64, 42.33], [3.01, -11.94, 41.79], [4.39, -7.36, 41.44], [-0.09, -9.57, 40.95], [3.0, -9.39, 40.49], [4.48, -4.93, 40.0], [1.23, -11.46, 39.66], [4.02, -11.42, 39.12], [-0.28, -10.31, 39.12], [5.5, -6.94, 38.58], [0.91, -9.02, 38.23], [2.4, -4.57, 37.74], [5.48, -4.39, 37.28], [2.34, -11.07, 36.77], [3.74, -6.47, 36.47], [6.53, -6.49, 35.89], [3.55, -9.77, 35.93], [2.07, -8.65, 35.31], [3.41, -3.97, 35.04], [0.19, -10.7, 34.58], [3.43, -10.54, 34.09], [4.87, -6.18, 33.63], [7.57, -5.86, 33.38], [3.09, -8.33, 32.62], [6.0, -4.8, 32.76], [4.35, -3.92, 32.13], [1.3, -10.24, 31.87], [5.93, -5.8, 31.09]], "largest_force_eV_per_A": 0.071}, "notes_on_the_results": {"warnings": ["Ba₂NF's bare levels, and so the dipole, are those of its partly filled plane, and may be far from a real surface's. So may the line-up, where the crystals hardly bond.", "In r²SCAN's narrower gaps the two crystals' bands overlap, so charge that passes between them may make the offsets too small.", "The joined cell has rearranged, moving an atom of F in Ba₂NF by 1.3 Å, and another search could end elsewhere."]}, "run_times": ["structure search with the learned potential PET-MAD and D3 (256 atoms): 1,444 s on 16 vCPUs (AMD EPYC).", "r²SCAN+rVV10 potentials and edges of a bulk crystal in our DFT code, 2 runs (4 to 8 atoms): 5 to 6 s each on 16 vCPUs (AMD EPYC).", "HSE06 band edges of a bulk crystal in our DFT code, 2 runs (4 to 8 atoms): 5 to 8 s each on 16 vCPUs (AMD EPYC).", "r²SCAN+rVV10 relaxation of a slab in our DFT code, 3 runs (112 to 256 atoms): 169 to 1,059 s each on 16 vCPUs (AMD EPYC).", "r²SCAN+rVV10 single point of a slab in our DFT code (256 atoms): 323 s on 60 vCPUs (Intel Xeon).", "r²SCAN+rVV10 single point of a slab in our DFT code, 2 runs (112 to 144 atoms): 119 to 139 s each on 16 vCPUs (AMD EPYC)."]}